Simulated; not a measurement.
{"solid": "Cu", "about": "An element, for the thermochemistry of conductors' atomic layer deposition. It was relaxed from a database's structure, with no shaking. No other forms were searched, so this needn't be the lowest or the usual one.", "method": "Plane-wave PAW DFT, with no Hubbard U or spin–orbit coupling. rev-vdW-DF2 made the structures, and the other functionals are single points on those. Each energy had a search for lower electronic states, and is extrapolated to no smearing. optB88-vdW is close kin to rev-vdW-DF2, so their agreement shows little, and RPBE has no dispersion, which leaves layered and molecular crystals strained or unbound. Every functional's thermal terms come from rev-vdW-DF2's harmonic phonons (by phonopy), at a fixed volume, with no electronic, magnetic or configurational entropy. Melting, sublimation and other changes of phase are ignored.", "in_rev-vdW-DF2": {"space_group": "Fm-3m (225)", "volume_in_Å³_an_atom": 11.74, "shortest_distances_in_Å": {"Cu–Cu": 2.551}, "structure": {"cell": {"a_Å": 2.551, "b_Å": 2.551, "c_Å": 2.551, "alpha": 60.0, "beta": 60.0, "gamma": 60.0}, "fractional_positions": "Cu 0.0000 0.0000 0.0000"}, "phonons": {"atoms_in_the_supercell": 72, "highest_in_cm⁻¹_with_no_LO–TO_splitting": 246, "zero_point_energy_in_eV_an_atom": 0.031, "entropy_at_298_K_in_J/K_a_mole_of_formula_units": 32.6}}, "relaxed_in_each_other_functional": {"r²SCAN+rVV10": {"volume_changes_by_percent": -3.9}, "optB88-vdW": {"volume_changes_by_percent": 1.7}, "RPBE": {"volume_changes_by_percent": 5.5}}, "run_times": ["rev-vdW-DF2 relaxation of a crystal (1 atoms): 3 s on 16 vCPUs (AMD EPYC).", "rev-vdW-DF2 single point, with a search for lower electronic states (1 atoms): 6 s on 16 vCPUs (AMD EPYC).", "r²SCAN+rVV10 single point, with a search for lower electronic states (1 atoms): 6 s on 16 vCPUs (AMD EPYC).", "optB88-vdW single point, with a search for lower electronic states (1 atoms): 6 s on 16 vCPUs (AMD EPYC).", "RPBE single point, with a search for lower electronic states (1 atoms): 6 s on 16 vCPUs (AMD EPYC).", "rev-vdW-DF2 forces for phonopy's finite displacements, in the DFT code (72 atoms): 123 s on 16 vCPUs (AMD EPYC).", "r²SCAN+rVV10 relaxation of a crystal (1 atoms): 4 s on 16 vCPUs (AMD EPYC).", "optB88-vdW relaxation of a crystal (1 atoms): 5 s on 16 vCPUs (AMD EPYC).", "RPBE relaxation of a crystal (1 atoms): 4 s on 16 vCPUs (AMD EPYC)."]}